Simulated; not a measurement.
{"material": "Fd-3m YRh₂(110) on Amm2 La₄O₄Se₃(110)", "family": "metals on semiconductors and insulators", "design": {"substrate": "La4O4Se3", "film": "YRh2", "fit": 1}, "method": "One abrupt interface between two stoichiometric slabs in vacuum, at 0 K, with the film strained to the substrate. Indices are on the axes of each space group's standard setting. Each crystal was relaxed beforehand in r²SCAN+rVV10 in VASP. The learned potential PET-MAD ranked its faces and endings, and with D3 chose the arrangement, and but for magnetic metals and some other magnets set the film's thinning and inner displacements and each slab's far face, which DFT holds as they are. r²SCAN+rVV10 in our DFT code (PAW, 480 eV, dipole correction) relaxed up to 6 Å on each side of the interface, and the same atoms of each slab alone, for up to three pairs of endings. The values are those of the pair with the highest work of separation less the cost of its two cuts, which is the potential's less what the bare slabs gain in DFT. Band edges are those of the unstrained bulk crystals in HSE06, plus any spin–orbit shift from r²SCAN in VASP, lined up by the atoms' potentials in each slab's middle, and followed to the interface along any field there.", "check_against_measurements": {"summary": "The barriers were compared with published measurements on 249 pairs, whatever face was measured and with a pair's two barriers related by its measured gap, and were 0.45 eV off for electrons and 0.53 for holes (root mean square), with the largest misses on wide gaps. Their differences between two substrates under one metal beat predicting none, though for electrons only narrowly without the gaps of over 5 eV, but those between two metals on one substrate didn't: they were 0.44 eV off against 0.38, though 70% of those measured at 0.2 eV or more had the right sign. The works were compared with those of 62 pairs, mostly from liquid drops on ceramics or glass and then raised by 28% (the median by which the solid metals' calculated surface energies exceed their liquids' measured surface tensions), and were 0.76 J/m² too high on average, most of all on nitrides, SiC and diamond, and their differences were worse than predicting none (1.04 against 0.54 J/m²). The dipole is unchecked. Where two metals' barriers were calculated to differ by 0.65 eV or more, the measured difference was typically a third of that, so a ranking of metals is the calculation's, and may not hold in real contacts. The 25 electron barriers that were calculated at 0.6 eV or less, with 1.5 eV or more for holes, were 0.5 eV too low on average. About a fifth of the library was added after this comparison: most of its magnets, ordered alloys and semimetals, every crystal of over 24 atoms, and those with Pr, Nd or a noble gas. Eleven electron barriers with those metals, seven of them Cr's, were then 0.77 eV off, or 0.43 without Cr on BN, which was 2.2 eV too low. Three more were stopped unfinished.", "properties": {"electron barrier": {"bar": "missed, with an error in a change of substrate of 0.63 eV, against a bar of 0.40 and 1.31 for predicting no change", "least_change_taken_as_resolved": "0.65 eV"}, "hole barrier": {"bar": "missed, with an error in a change of substrate of 0.80 eV, against a bar of 0.40 and 1.71 for predicting no change", "least_change_taken_as_resolved": "0.8 eV"}}, "failed": {"a barrier's change between two metals on one substrate": "an error of 0.44 eV, against a bar of 0.40 and 0.38 for predicting no change", "work of separation": "an error in a change of 1.04 J/m², against a bar of 0.45 and 0.54 for predicting no change"}}, "known_limit": "Against measurements of liquid metals on crystals with a gap, this method's works of separation did worse than predicting no change. They are those of ideal, clean faces, and can be many times the measured ones, above all on diamond, SiC and nitrides. Our DFT code often warns that a k-mesh, which is shifted off Γ, lacks the crystal's symmetry. For 107 bulk crystals with that warning, the HSE06 gaps were within 0.1 eV of VASP's. Its effect on the slabs is untested.", "warnings": ["Nothing tests how far the two crystals would react in time, or whether this interface could be grown. Other faces, endings or oxygen contents can give very different values."], "caution": "Some of these results are doubtful; see the notes after them.", "substrate": {"formula": "La4O4Se3", "space_group": "Amm2", "lattice_lengths_A": [8.534, 4.092, 13.157], "face": "(110)", "cells_in_the_ending": 1, "outer_planes_before_relaxing": "LaO, Se at 0.4 Å, La₂O₂Se at 0.9 Å, Se at 1.5 Å (the cut goes through a plane of La₂O₂, and leaves it partly filled, with LaO)", "on_the_relaxed_bare_face": "each element's outermost atom lies at a depth of 0.0 Å for Se, 0.5 Å for O and 0.6 Å for La", "hse06_gap_eV": 2.23, "r2scan_rvv10_gap_without_spin_orbit_coupling_eV": 1.81, "spin_orbit_coupling_included": true, "bare_ionisation_energy_eV": 5.22, "bare_electron_affinity_eV": 2.99}, "film": {"formula": "YRh2", "space_group": "Fd-3m", "lattice_lengths_A": [7.482, 7.482, 7.482], "face": "(110)", "cells_in_the_ending": 1, "outer_planes_before_relaxing": "Rh₂, Y₂Rh₂ at 1.3 Å, Rh₂ at 2.6 Å", "on_the_relaxed_bare_face": "each element's outermost atom lies at a depth of 0.0 Å for Rh and 0.9 Å for Y", "note": "The lattice lengths are the unstrained crystal's, and the bare levels the strained film's.", "bare_work_function_eV": 4.2}, "fit": "3 cells of YRh₂(110) on 1 of La₄O₄Se₃(110), with [1-1-2] along [1-10], in 124.5 Å² and 200 atoms; the film is strained by +3.3% and +1.5% in the plane and −2.3% along its normal", "values": {"electron_barrier_eV": 1.14, "hole_barrier_eV": 1.08, "work_of_separation_J_per_m2": 2.5, "shortest_distance_across_A": 2.05, "interface_dipole_eV": 0.06}, "standard_errors": {"work_of_separation_J_per_m2": 0.07, "electron_barrier_eV": 0.11, "hole_barrier_eV": 0.11, "interface_dipole_eV": 0.01, "shortest_distance_across_A": 0.01}, "definitions": {"electron_barrier_eV": "The substrate's conduction edge less the Fermi level.", "hole_barrier_eV": "The Fermi level less the substrate's valence edge.", "work_of_separation_J_per_m2": "The energy to part the interface into two relaxed slabs, with the film still strained.", "shortest_distance_across_A": "The shortest distance between an atom of the substrate and one of the film.", "interface_dipole_eV": "How far joining raises the film's levels against the substrate's, from where a common vacuum level puts them.", "standard_errors": "Rough allowances for tied endings, a field in a slab, charge in r²SCAN's bands or a semimetal's gap on the k-mesh. They aren't statistical, and leave out the method's own error."}, "search": ["the learned potential PET-MAD, with D3's dispersion, relaxed 64 placings of 3 pairs of endings, and has a work of separation of 2.43 J/m² for this one", "La₄O₄Se₃ ends, before relaxing and in one cell of its face, in LaO, Se at 0.4 Å, La₂O₂Se at 0.9 Å, Se at 1.5 Å (the cut goes through a plane of La₂O₂, and leaves it partly filled, with LaO)", "YRh₂ ends, before relaxing and in one cell of its face, in Rh₂, Y₂Rh₂ at 1.3 Å, Rh₂ at 2.6 Å"], "other_endings": ["in the same DFT with YRh₂ ending in Y₂Rh₂, Rh₂ at 1.3 Å, Y₂Rh₂ at 2.6 Å, which ranks 0.10 J/m² behind: electron barrier 0.43 eV, hole barrier 1.80 eV, dipole +0.13 eV and work of separation 2.40 J/m², with a bare work function of 3.56 eV for YRh₂ and Y–O nearest across (its joined cell's furthest atom, of Se, moved 2.22 Å; less sure, for a rearranged joined cell, a rearranged bare slab and the start of a reaction or of mixing)", "in the same DFT with YRh₂ ending in Rh, Y₂Rh₂ at 1.3 Å, Rh₂ at 2.6 Å (the cut goes through a plane of Rh₂, and leaves it partly filled, with Rh), which ranks 0.13 J/m² behind: electron barrier 0.92 eV, hole barrier 1.31 eV, dipole +0.08 eV and work of separation 2.36 J/m², with a bare work function of 3.99 eV for YRh₂ and Y–O nearest across (its joined cell's furthest atom, of Se, moved 2.24 Å; less sure, for a rearranged joined cell, a rearranged bare slab and the start of a reaction or of mixing)", "another pair of endings ties with the first, in this ranking or in the potential's alone, so its values could have come first"], "bonding": "shortest distance across 2.05 Å (Y–O, the film's atom first); contacts within 1.17 times their covalent radii and 0.7 Å of both atoms' shortest: Y–O 1.6 per nm² at 2.05–2.12 Å, Rh–O 1.6 per nm² at 2.10–2.17 Å, Rh–Se 4.8 per nm² at 2.37–2.71 Å, Rh–La 5.6 per nm² at 2.71–3.50 Å, Y–Se 4.0 per nm² at 2.82–3.03 Å", "structure": {"cell_A": [[9.465, 0.0, 0.0], [0.0, 13.157, 0.0], [0.0, 0.0, 44.8]], "symbols": "O La Se La La O O Se Se La O O La Se La La O O Se Se La O O La Se La La O O Se Se La O O La Se La La O O Se Se La O O La Se La La O O Se Se La O O La Se La La O O Se Se La O O La Se La La O O Se Se La O O La Se La La O O Se Se La O O La Se La La O O Se Se La O O La Se La La O O Se Se La O Y Y Rh Rh Rh Rh Y Y Rh Rh Rh Rh Y Y Rh Rh Rh Rh Y Y Rh Rh Rh Rh Y Y Rh Rh Rh Rh Y Y Rh Rh Rh Rh Y Y Rh Rh Rh Rh Y Y Rh Rh Rh Rh Y Y Rh Rh Rh Rh Y Y Rh Rh Rh Rh Y Y Rh Rh Rh Rh Y Y Rh Rh Rh Rh Y Y Rh Rh Rh Rh Y Y Rh Rh Rh Rh Y Y Rh Rh Rh Rh", "substrate_atoms": 110, "positions_from_the_learned_potential_A": [[7.81, 1.24, 7.19], [3.29, 2.44, 7.36], [8.0, 4.89, 7.05], [1.1, 6.61, 8.19], [6.4, 0.03, 8.05], [1.55, 1.46, 7.97], [5.75, 8.11, 8.17], [1.88, 10.69, 7.96], [5.86, 4.38, 8.08], [8.92, 2.4, 8.71], [9.07, 7.75, 9.01], [4.27, 1.09, 8.7], [4.16, 9.13, 9.12], [8.41, 11.26, 9.2], [2.22, 13.11, 9.75], [6.93, 6.92, 9.56], [2.3, 7.63, 9.73], [7.05, 1.35, 9.87], [2.72, 4.25, 9.55], [6.17, 11.2, 10.36], [0.5, 9.07, 10.71], [0.47, 1.21, 10.69], [5.06, 7.72, 10.86], [5.14, 2.4, 10.78], [9.19, 4.72, 11.01], [3.24, 6.55, 11.7], [8.02, 0.18, 11.68], [3.27, 1.16, 11.56], [7.98, 8.14, 11.69], [3.3, 10.73, 11.72], [6.94, 4.67, 12.09], [1.44, 2.43, 12.49], [1.4, 7.76, 12.54], [6.03, 1.18, 12.59], [5.98, 9.02, 12.61], [0.55, 11.29, 12.95], [4.16, 13.16, 13.49], [8.89, 6.82, 13.49], [4.16, 7.72, 13.49], [8.89, 1.53, 13.49], [4.16, 4.08, 13.49], [7.77, 11.29, 14.02], [2.34, 9.02, 14.36], [2.28, 1.18, 14.39], [6.92, 7.76, 14.43], [6.86, 2.44, 14.46], [1.43, 4.71, 14.79], [5.04, 6.58, 15.33], [0.31, 0.24, 15.33], [5.04, 1.14, 15.33], [0.31, 8.11, 15.33], [5.04, 10.66, 15.33], [8.65, 4.71, 15.87], [3.22, 2.44, 16.2], [3.17, 7.76, 16.23], [7.8, 1.18, 16.28], [7.75, 9.02, 16.3], [2.32, 11.29, 16.64], [5.93, 13.16, 17.18], [1.19, 6.82, 17.18], [5.93, 7.72, 17.18], [1.19, 1.53, 17.18], [5.93, 4.08, 17.18], [0.07, 11.29, 17.71], [4.11, 9.02, 18.05], [4.05, 1.18, 18.08], [8.69, 7.76, 18.12], [8.63, 2.44, 18.15], [3.2, 4.71, 18.48], [6.81, 6.58, 19.02], [2.08, 0.24, 19.02], [6.81, 1.14, 19.02], [2.08, 8.11, 19.02], [6.81, 10.66, 19.02], [0.96, 4.71, 19.56], [4.98, 2.5, 19.88], [4.88, 7.76, 19.86], [0.15, 1.21, 19.97], [0.02, 9.04, 19.97], [4.13, 11.35, 20.43], [7.73, 0.06, 20.84], [2.88, 6.74, 20.85], [7.63, 7.76, 20.86], [2.99, 1.57, 20.88], [7.98, 4.15, 20.84], [1.86, 11.32, 21.43], [5.72, 8.96, 21.61], [5.86, 1.25, 21.69], [0.89, 7.79, 21.77], [1.05, 2.51, 21.9], [5.03, 4.85, 21.93], [8.5, 6.7, 22.81], [3.88, 0.4, 22.86], [8.64, 1.25, 22.74], [3.74, 8.06, 22.58], [8.5, 10.74, 22.49], [1.77, 5.14, 23.8], [6.73, 2.59, 23.36], [6.44, 7.81, 23.56], [1.83, 1.1, 23.61], [1.74, 8.97, 23.62], [6.32, 12.61, 24.65], [0.14, 13.0, 24.34], [4.54, 6.53, 24.36], [9.15, 8.21, 24.52], [4.67, 2.15, 24.2], [8.21, 4.63, 25.18], [3.23, 11.26, 25.13], [7.1, 9.58, 24.9], [2.98, 7.98, 25.34], [8.41, 3.0, 37.75], [8.24, 6.45, 37.75], [3.59, 4.73, 37.63], [2.02, 2.53, 37.66], [1.15, 4.76, 36.73], [2.87, 0.3, 36.73], [3.54, 3.1, 35.23], [0.48, 1.96, 35.23], [8.32, 4.72, 35.34], [0.43, 6.91, 35.35], [2.8, 0.34, 34.11], [1.22, 4.72, 34.1], [8.3, 3.09, 32.74], [8.34, 6.37, 32.74], [3.59, 4.73, 32.74], [2.01, 2.53, 32.74], [1.22, 4.73, 31.45], [2.8, 0.34, 31.45], [3.76, 2.96, 29.85], [0.53, 2.05, 30.15], [8.32, 4.72, 30.11], [0.43, 6.91, 30.13], [2.87, 0.31, 28.81], [1.15, 4.76, 28.79], [8.23, 2.95, 27.49], [8.3, 6.45, 27.44], [3.56, 4.78, 27.47], [1.94, 2.54, 27.56], [1.19, 4.67, 26.21], [2.61, 0.27, 26.29], [2.1, 7.39, 37.75], [1.93, 10.84, 37.75], [6.74, 9.11, 37.63], [5.18, 6.91, 37.66], [4.31, 9.14, 36.73], [6.02, 4.68, 36.73], [6.7, 7.49, 35.23], [3.64, 6.35, 35.23], [2.01, 9.11, 35.34], [3.59, 11.3, 35.35], [5.95, 4.72, 34.11], [4.38, 9.11, 34.1], [1.99, 7.47, 32.74], [2.03, 10.75, 32.74], [6.74, 9.11, 32.74], [5.17, 6.92, 32.74], [4.38, 9.11, 31.45], [5.96, 4.73, 31.45], [6.69, 7.44, 30.15], [3.54, 6.32, 30.1], [2.01, 9.07, 30.15], [3.56, 11.31, 30.14], [5.96, 4.73, 28.87], [4.36, 9.15, 28.89], [2.13, 7.32, 27.22], [1.91, 10.77, 27.58], [6.71, 9.19, 27.71], [5.18, 6.96, 27.6], [4.36, 9.17, 26.36], [6.03, 4.79, 26.36], [5.26, 11.77, 37.75], [5.08, 2.07, 37.75], [0.43, 0.34, 37.63], [8.33, 11.3, 37.66], [7.46, 0.37, 36.73], [9.18, 9.07, 36.73], [0.39, 11.87, 35.23], [6.79, 10.73, 35.23], [5.16, 0.34, 35.34], [6.74, 2.53, 35.35], [9.11, 9.11, 34.11], [7.53, 0.34, 34.1], [5.14, 11.86, 32.74], [5.19, 1.98, 32.74], [0.43, 0.34, 32.74], [8.32, 11.3, 32.74], [7.53, 0.34, 31.45], [9.11, 9.11, 31.45], [0.4, 11.9, 30.19], [6.72, 10.76, 30.14], [5.18, 0.3, 30.15], [6.78, 2.52, 30.19], [9.09, 9.09, 28.95], [7.51, 0.31, 28.93], [5.19, 11.99, 27.35], [4.57, 2.31, 26.27], [0.41, 0.38, 27.69], [8.38, 11.28, 27.66], [7.57, 0.4, 26.43], [9.3, 9.01, 26.44]], "relaxed_positions_A": [[7.81, 1.24, 7.19], [3.29, 2.44, 7.36], [8.0, 4.89, 7.05], [1.1, 6.61, 8.19], [6.4, 0.03, 8.05], [1.55, 1.46, 7.97], [5.75, 8.11, 8.17], [1.88, 10.69, 7.96], [5.86, 4.38, 8.08], [8.92, 2.4, 8.71], [9.07, 7.75, 9.01], [4.27, 1.09, 8.7], [4.16, 9.13, 9.12], [8.41, 11.26, 9.2], [2.22, 13.11, 9.75], [6.93, 6.92, 9.56], [2.3, 7.63, 9.73], [7.05, 1.35, 9.87], [2.72, 4.25, 9.55], [6.17, 11.2, 10.36], [0.5, 9.07, 10.71], [0.47, 1.21, 10.69], [5.06, 7.72, 10.86], [5.14, 2.4, 10.78], [9.19, 4.72, 11.01], [3.24, 6.55, 11.7], [8.02, 0.18, 11.68], [3.27, 1.16, 11.56], [7.98, 8.14, 11.69], [3.3, 10.73, 11.72], [6.94, 4.67, 12.09], [1.44, 2.43, 12.49], [1.4, 7.76, 12.54], [6.03, 1.18, 12.59], [5.98, 9.02, 12.61], [0.55, 11.29, 12.95], [4.16, 13.16, 13.49], [8.89, 6.82, 13.49], [4.16, 7.72, 13.49], [8.89, 1.53, 13.49], [4.16, 4.08, 13.49], [7.77, 11.29, 14.02], [2.34, 9.02, 14.36], [2.28, 1.18, 14.39], [6.92, 7.76, 14.43], [6.86, 2.44, 14.46], [1.43, 4.71, 14.79], [5.04, 6.58, 15.33], [0.31, 0.24, 15.33], [5.04, 1.14, 15.33], [0.31, 8.11, 15.33], [5.04, 10.66, 15.33], [8.65, 4.71, 15.87], [3.22, 2.44, 16.2], [3.17, 7.76, 16.23], [7.8, 1.18, 16.28], [7.75, 9.02, 16.3], [2.32, 11.29, 16.64], [5.93, 13.16, 17.18], [1.19, 6.82, 17.18], [5.93, 7.72, 17.18], [1.19, 1.53, 17.18], [5.93, 4.08, 17.18], [0.07, 11.29, 17.71], [4.11, 9.02, 18.05], [4.05, 1.18, 18.08], [8.69, 7.76, 18.12], [8.63, 2.44, 18.15], [3.2, 4.71, 18.48], [6.81, 6.58, 19.02], [2.08, 0.24, 19.02], [6.81, 1.14, 19.02], [2.08, 8.11, 19.02], [6.81, 10.66, 19.02], [0.96, 4.71, 19.56], [4.97, 2.49, 19.87], [4.89, 7.75, 19.89], [0.14, 1.21, 19.99], [0.03, 9.03, 19.98], [4.14, 11.34, 20.44], [7.73, 0.07, 20.86], [2.89, 6.75, 20.85], [7.64, 7.73, 20.89], [2.99, 1.54, 20.88], [7.91, 4.14, 20.88], [1.88, 11.31, 21.45], [5.75, 8.94, 21.63], [5.85, 1.25, 21.72], [0.91, 7.78, 21.81], [1.05, 2.52, 21.88], [4.84, 4.74, 22.02], [8.54, 6.69, 22.83], [3.88, 0.4, 22.85], [8.64, 1.26, 22.8], [3.76, 8.04, 22.64], [8.5, 10.73, 22.56], [1.76, 5.1, 23.93], [6.72, 2.62, 23.37], [6.47, 7.78, 23.62], [1.84, 1.12, 23.59], [1.77, 8.97, 23.66], [6.33, 12.6, 24.72], [0.2, 13.05, 24.36], [4.55, 6.52, 24.39], [9.2, 8.18, 24.6], [4.68, 2.11, 24.27], [8.22, 4.6, 25.22], [3.21, 11.28, 25.18], [7.15, 9.53, 24.96], [2.96, 7.92, 25.39], [8.39, 3.0, 37.84], [8.21, 6.45, 37.84], [3.57, 4.72, 37.72], [2.0, 2.52, 37.74], [1.13, 4.75, 36.82], [2.85, 0.29, 36.82], [3.52, 3.1, 35.32], [0.46, 1.96, 35.31], [8.3, 4.72, 35.43], [0.41, 6.91, 35.44], [2.77, 0.33, 34.19], [1.2, 4.72, 34.19], [8.28, 3.08, 32.83], [8.32, 6.36, 32.83], [3.57, 4.72, 32.83], [1.99, 2.53, 32.83], [1.2, 4.72, 31.54], [2.78, 0.34, 31.54], [3.71, 2.97, 29.93], [0.49, 2.04, 30.22], [8.3, 4.72, 30.23], [0.41, 6.9, 30.23], [2.84, 0.32, 28.96], [1.15, 4.77, 28.92], [8.19, 2.9, 27.53], [8.26, 6.43, 27.5], [3.55, 4.78, 27.62], [1.89, 2.52, 27.66], [1.12, 4.61, 26.3], [2.62, 0.24, 26.41], [2.08, 7.38, 37.84], [1.9, 10.83, 37.84], [6.72, 9.11, 37.72], [5.15, 6.91, 37.74], [4.28, 9.14, 36.82], [6.0, 4.68, 36.82], [6.67, 7.48, 35.32], [3.62, 6.34, 35.31], [1.99, 9.11, 35.43], [3.57, 11.3, 35.44], [5.93, 4.72, 34.19], [4.36, 9.11, 34.19], [1.97, 7.47, 32.83], [2.01, 10.75, 32.83], [6.72, 9.11, 32.83], [5.15, 6.91, 32.83], [4.36, 9.11, 31.54], [5.93, 4.72, 31.54], [6.67, 7.45, 30.22], [3.54, 6.32, 30.16], [1.99, 9.06, 30.27], [3.55, 11.3, 30.25], [5.95, 4.72, 28.97], [4.31, 9.13, 29.0], [2.13, 7.28, 27.23], [1.89, 10.76, 27.63], [6.7, 9.2, 27.84], [5.16, 6.97, 27.7], [4.39, 9.18, 26.43], [6.06, 4.79, 26.44], [5.23, 11.77, 37.84], [5.06, 2.06, 37.84], [0.41, 0.34, 37.72], [8.31, 11.3, 37.74], [7.44, 0.37, 36.82], [9.16, 9.07, 36.82], [0.36, 11.87, 35.32], [6.77, 10.73, 35.31], [5.14, 0.33, 35.43], [6.72, 2.52, 35.44], [9.08, 9.1, 34.19], [7.51, 0.33, 34.19], [5.12, 11.86, 32.83], [5.17, 1.98, 32.83], [0.41, 0.34, 32.83], [8.3, 11.3, 32.83], [7.51, 0.34, 31.54], [9.09, 9.11, 31.54], [0.38, 11.88, 30.27], [6.7, 10.78, 30.2], [5.16, 0.3, 30.27], [6.75, 2.51, 30.26], [9.1, 9.05, 29.04], [7.49, 0.31, 29.03], [5.18, 11.96, 27.38], [4.51, 2.33, 26.3], [0.4, 0.36, 27.82], [8.38, 11.26, 27.78], [7.61, 0.32, 26.51], [9.3, 9.01, 26.52]], "largest_force_eV_per_A": 0.017}, "notes_on_the_results": {"warnings": ["La₄O₄Se₃'s bare levels, and so the dipole, are those of its partly filled plane, and may be far from a real surface's. So may the line-up, where the crystals hardly bond.", "The joined cell has rearranged, moving an atom of Se in La₄O₄Se₃ by 1.6 Å and an atom of Y in YRh₂ by 1.6 Å, and another search could end elsewhere.", "The crystals have begun to react or mix, and the values include that. These atoms have lost at least half of their shortest bonds to their own crystal, and are bonded to the other: 3 Se of La₄O₄Se₃ (from Se to Rh).", "Alone, the slab of La₄O₄Se₃ has rearranged, moving an atom of Se by 2.9 Å. Its bare levels are that slab's, and the work is measured against it."]}, "run_times": ["structure search with the learned potential PET-MAD and D3 (200 atoms): 548 s on 16 vCPUs (AMD EPYC).", "r²SCAN+rVV10 potentials and edges of a bulk crystal in our DFT code (11 atoms): 9 s on 16 vCPUs (AMD EPYC).", "HSE06 band edges of a bulk crystal in our DFT code (11 atoms): 18 s on 16 vCPUs (AMD EPYC).", "r²SCAN+rVV10 relaxation of a slab in our DFT code, 7 runs (90 to 200 atoms): 154 to 2,328 s each on 16 vCPUs (Intel Xeon).", "r²SCAN+rVV10 single point of a slab in our DFT code, 3 runs (200 atoms): 505 to 1,026 s each on 60 vCPUs (Intel Xeon).", "r²SCAN+rVV10 single point of a slab in our DFT code, 4 runs (90 to 110 atoms): 223 to 360 s each on 16 vCPUs (Intel Xeon)."]}